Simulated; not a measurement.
{"property": "nucleation of a metal on a surface: a small cluster, flat against heaped", "metal": "In", "atoms": 2, "substrate": "bare TaC(100)", "series": ["In clusters on bare TaC(100), by the number of atoms", "Clusters of 2 atoms on bare TaC(100), by the metal", "Clusters of 2 In atoms, by the substrate"], "slab": "The slab was cut from the bulk crystal, with 4 atomic layers. The lowest 2 are held at the bulk's places. Its cell has 104 atoms. ", "method": "Plane-wave PAW DFT, with a dipole correction, a 3×3 k-mesh and 0.15 eV of Gaussian smearing, from which the energies are extrapolated to none. r²SCAN+rVV10 (cutoff 450 eV) chose the structures. RPBE (420 eV) and PBEsol (420 eV) relaxed those again wherever they give a value, with no wider search. All are on r²SCAN+rVV10's lattice. In the DFT code each final energy had a search for lower electronic states with collinear spins, which doesn't try every magnetic order. There is no spin–orbit, zero-point or thermal term, and no vibrations were calculated. The free atom is in each method's lowest state, which needn't be the real atom's.", "search": "The learned potentials PET-MAD-S v1.6.0 and PET-OMat-S v1.0.0 (with D3) and a third one relaxed 350 random, grown and altered starts, and any that split or came within 4.3 Å of its periodic image was dropped. r²SCAN+rVV10 at 450 eV on a 2×2 k-mesh shifted off Γ began to relax 6 of their low structures, and went on with 3, of which 2 had the full settings. A potential also chose some of the relaxations' steps, but every structure here ends on DFT's own forces (at most 0.06 eV/Å, or 0.08 in the other relaxed methods).", "definitions": "A cluster is heaped if an atom sits on top of others, or stands over 1.2 Å above one and clearly further from the slab, so an upright one counts. Any other is called flat, and can be tilted, puckered or even three-dimensional. Either may be a saddle. One under which a bond of the slab has parted counts apart, as reacted. Reactions, alloying and defects weren't searched for. But for their difference, the energies are of the lower of flat and heaped, and a positive binding is a gain.", "known_errors": "This method missed our own marks against measurements. In r²SCAN+rVV10, dimers' binding on metals had a median error of 47% (0.09 eV; always guessing the measured median gives 34%), too strong in 6 of 14, with the right sign in 10 of 11 changes over 0.1 eV. Lone atoms' binding, nearly all on metals, had a median error of 26% (0.53 eV; always guessing the measured median gives 15%), too strong in 21 of 26, with the right sign in 48 of 62 changes over 0.1 eV. Whether the flat cluster of six is the lower gave the observed wetting in 50 of 59 pairs, and wrongly said 'wets' in 9 and 'does not wet' in 0, while guessing that metals alone are wetted gets 50. No nitride, silica or passivated face was among these. A search of twice the effort from another seed, on 25 random pairs of this sort, ended over 0.1 eV lower for 8 of 129 structures and as much higher for 1 (by at most 1.2 eV, or 11% of that one's binding against free atoms). It found 6 forms that the first hadn't, and missed 3. With a denser mesh (and a metal one layer thicker) or a wider sheet, the binding per atom of 12 clusters of four against free atoms moved by at most 0.09 eV (2%). Heaped less flat moved by at most 0.11 eV (10% of its mean size), but for one case whose new search missed the lowest heap, by 2.0 eV.", "energies_eV": {"binding per atom, against lone adatoms": {"r²SCAN+rVV10": 0.27, "RPBE": 0.24, "PBEsol": 0.26}, "binding of the last atom, against a lone adatom": {"r²SCAN+rVV10": 0.54, "RPBE": 0.48, "PBEsol": 0.52}, "binding per atom, against free atoms": {"r²SCAN+rVV10": 2.74, "RPBE": 1.94, "PBEsol": 2.75}}, "agreement_on_the_sign": {"binding per atom, against lone adatoms": "all 3 methods agree"}, "forms_not_found": {"heaped": "The potentials' search gave no heaped structure, so DFT tried none."}, "structures_in_r²SCAN+rVV10": {"surface_cell_ang": [[11.35, 0.0], [0.0, 11.35]], "flat": {"shape": "a line", "raised_atoms": 0, "distances_between_neighbours_ang": [3.12], "each_atom's_nearest_in_the_slab_ang": ["C 2.36", "C 2.36"], "heights_over_the_clean_slab's_highest_atom_but_H_ang": [2.28, 2.28], "largest_move_of_a_slab_atom_but_H_ang": 0.08, "bader_charge_e": 0.17, "atoms'_Hirshfeld_moments_muB": [0.0, 0.0], "moment_of_the_cell_muB": 0.0, "work_function_eV": 4.1, "binding_within_the_cluster_lifted_off_and_frozen_eV": 1.41, "binding_of_that_frozen_cluster_to_the_slab_eV": 4.07, "distance_to_its_periodic_image_ang": 8.9, "atoms_from_its_middle_ang": ["In 0.87 1.30 0.00", "In -0.87 -1.30 0.00"], "nearest_slab_atoms_ang": ["C 0.87 1.30 -2.36", "C -0.87 -1.30 -2.36", "Ta 1.35 -0.90 -2.42", "Ta -1.35 0.90 -2.42", "Ta -3.08 -1.75 -2.42", "Ta 3.08 1.75 -2.42", "Ta -0.43 -3.52 -2.42", "Ta 0.43 3.52 -2.42"]}}, "lone_adatom": {"binding_against_the_free_atom_eV": {"r²SCAN+rVV10": 2.47, "RPBE": 1.7, "PBEsol": 2.49}, "in_r²SCAN+rVV10": {"each_atom's_nearest_in_the_slab_ang": ["C 2.32"], "heights_over_the_clean_slab's_highest_atom_but_H_ang": [2.26], "largest_move_of_a_slab_atom_but_H_ang": 0.07, "bader_charge_e": 0.11, "atoms'_Hirshfeld_moments_muB": [0.0], "moment_of_the_cell_muB": 0.0, "work_function_eV": 3.94}}, "free_atom's_unpaired_electrons": {"r²SCAN+rVV10": 1.0, "RPBE": 1.0, "PBEsol": 1.0}, "clean_slab_in_r²SCAN+rVV10": {"work_function_eV": 3.57}, "run_times": ["relaxations with a learned potential, and not DFT, 4 runs (105 to 106 atoms): 1 to 9 s each on one shared H100.", "search for a cluster's structures on the learned potential PET-MAD-S v1.6.0, 2 runs (105 to 106 atoms): 161 to 408 s each on 8 vCPUs (AMD EPYC).", "search for a cluster's structures on the learned potential PET-OMat-S v1.0.0, 2 runs (105 to 106 atoms): 118 to 334 s each on 8 vCPUs (AMD EPYC).", "r²SCAN+rVV10 points of a first look at a cluster, in the DFT code, 3 runs (105 to 106 atoms): 12 to 17 s each on one H100.", "r²SCAN+rVV10 points of a first look at a cluster (first steps chosen on PET-OMat-S v1.0.0, corrected to them), in the DFT code, 6 runs (105 to 106 atoms): 18 to 23 s each on one H100.", "r²SCAN+rVV10 points of a first look at a cluster (first steps chosen on PET-MAD-S v1.6.0, corrected to them), in the DFT code, 3 runs (105 to 106 atoms): 20 to 22 s each on one H100.", "r²SCAN+rVV10 points that relax a cluster (first steps chosen on PET-OMat-S v1.0.0, corrected to them), in the DFT code, 2 runs (105 to 106 atoms): 23 to 26 s each on one H100.", "r²SCAN+rVV10 points that relax a cluster, with the search for lower states (first steps chosen on PET-OMat-S v1.0.0, corrected to them), in the DFT code, 2 runs (106 atoms): 55 to 76 s each on one H100.", "RPBE points that relax a cluster, with the search for lower states (first steps chosen on PET-OMat-S v1.0.0, corrected to them), in the DFT code (106 atoms): 71 s on one H100.", "PBEsol points that relax a cluster, with the search for lower states (first steps chosen on PET-OMat-S v1.0.0, corrected to them), in the DFT code (106 atoms): 34 s on one H100.", "r²SCAN+rVV10 single points of a cluster lifted off its slab, with the search for lower states, in the DFT code (2 atoms): 16 s on one H100.", "r²SCAN+rVV10 relaxation of a clean slab (104 atoms): 1,177 s on 16 vCPUs (AMD EPYC).", "test of whether clusters break a slab's bonds, on the learned potential PET-MAD-S v1.6.0 (108 atoms): 113 s on 4 vCPUs (AMD EPYC).", "test of whether clusters break a slab's bonds, on the learned potential PET-OMat-S v1.0.0 (108 atoms): 87 s on 4 vCPUs (AMD EPYC).", "drawing of a cluster's random starts, 14 runs (105 to 110 atoms): 2 to 4 s each on 4 vCPUs (AMD EPYC, Intel Xeon).", "r²SCAN+rVV10 points that relax a cluster, with the search for lower states (first steps chosen on PET-MAD-S v1.6.0, corrected to them), in the DFT code (105 atoms): 55 s on one H100.", "RPBE relaxation of a clean slab, 2 runs (104 atoms): 43 to 928 s each on 16 vCPUs (AMD EPYC, Intel Xeon).", "RPBE points that relax a cluster, with the search for lower states (first steps chosen on PET-MAD-S v1.6.0, corrected to them), in the DFT code (105 atoms): 48 s on one H100.", "PBEsol relaxation of a clean slab, 2 runs (104 atoms): 40 to 689 s each on 16 vCPUs (AMD EPYC, Intel Xeon).", "PBEsol points that relax a cluster, with the search for lower states (first steps chosen on PET-MAD-S v1.6.0, corrected to them), in the DFT code (105 atoms): 42 s on one H100.", "r²SCAN+rVV10 single point of a clean slab, with the search for lower states, in the DFT code (104 atoms): 771 s on 16 vCPUs (AMD EPYC).", "r²SCAN+rVV10 states of a free atom in the DFT code (1 atoms): 169 s on 8 vCPUs (AMD EPYC).", "RPBE single point of a clean slab, with the search for lower states, in the DFT code (104 atoms): 477 s on 16 vCPUs (AMD EPYC).", "RPBE states of a free atom in the DFT code (1 atoms): 86 s on 8 vCPUs (AMD EPYC).", "PBEsol single point of a clean slab, with the search for lower states, in the DFT code (104 atoms): 476 s on 16 vCPUs (AMD EPYC).", "PBEsol states of a free atom in the DFT code (1 atoms): 49 s on 8 vCPUs (AMD EPYC)."]}